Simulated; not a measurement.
{"formula": "La4ZrSn3", "space_group": "I4/mcm", "property": "a calculation that gave no result", "of": {"calculation": "magnetocrystalline anisotropy", "settings": {"functional": "r2SCAN", "self-consistent": false}}, "method": {"name": "magnetocrystalline anisotropy, for the crystal as relaxed in r²SCAN", "program": "dft"}, "notes": ["The remaining notes are on the crystal's structure and ground state.", "r²SCAN can give a metal moments that are too large, or that the real one lacks, and can choose the wrong order."], "structure": {"cell": {"a": 12.465, "c": 6.228}, "sites": [["La", "16k", 0.09, 0.2257, 0], ["Zr", "4b", 0, 0.5, 0.25], ["Sn", "4a", 0, 0, 0.25], ["Sn", "8h", 0.1485, 0.6485, 0]], "relaxed_in": "r²SCAN", "starting_structure": "a guess, made by putting other elements into another crystal's structure, and relaxing or resizing it with learned potentials"}, "ground_state": {"method": "r²SCAN", "program": "dft", "energy_above_hull_meV_per_atom": 4, "magnetic_order": "ferromagnetic"}, "notes_on_the_results": {"notes": ["The anisotropy is not settled, since the spins' response to spin–orbit coupling could not be solved."]}, "run_times": {"this_calculation": ["r²SCAN single point with force-theorem magnetic anisotropy, stopped by an error (16 atoms, 81 k-points, spin-polarised): 5.0 min on 16 vCPUs (AMD EPYC)."]}}